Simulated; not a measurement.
{"series": "Si at the Σ9 (221)[1-10] symmetric tilt boundary of bcc metals", "what_changes": "the host", "about": "These values are gathered from the members' own records, and the series may have further members that aren't given here. A pair of members is compared in the methods that have both. The methods disagree on it if two put it in opposite orders, each by more than any stated margin, and it's otherwise too close to tell if one is within that margin. Signs are counted likewise. A percentage is null where the mean size is within the margin. Agreement between methods doesn't show that they're right.", "quantities": [{"quantity": "segregation energy, in eV: the guest's lowest form at the boundary less its lowest in the bulk, so negative where it's bound", "methods_and_checks": ["r²SCAN relaxations, from a learned potential's search, with the other methods as single points on those structures, scaled to their own lattices. They're at 0 K, with one guest in a small periodic cell. In our tests on 14 cases in metals, twice the area moved the lowest segregation energy by 0.04 eV on average (6% of the mean size, and at most 0.20 eV), and the change in the work of separation by 0.05 eV on average (5% of the mean size, and at most 0.39 eV). Harder searches on other potentials found a form over 0.05 eV lower, in the bulk or at the boundary, in none of 40 random cases, and on the faces in 1 of 40. This sort missed its lab check, of segregation energies in metals. Differences between guests' enthalpies in one metal were off by 0.43 eV, or 139% of their measured size. The median of three of our higher-energy boundaries stood for a polycrystal. Ours is the lowest site's energy at 0 K, while a measurement is made hot, and averages over many sites."], "members": [{"member": "Mo", "r²SCAN": -1.44, "PBEsol": -1.24, "RPBE": -1.29}, {"member": "W", "r²SCAN": -2.1, "PBEsol": -1.96, "RPBE": -1.97}], "agreement": {"margin": 0.05, "all methods": {"on_each_member's_sign": {"agree": 2, "disagree": 0}, "on_each_pair's_order": {"agree": 1, "disagree": 0}}, "PBEsol against r²SCAN": {"on_each_member's_sign": {"agree": 2, "disagree": 0}, "on_each_pair's_order": {"agree": 1, "disagree": 0}, "mean_difference": 0.17, "mean_absolute_difference_as_percent_of_the_mean_size": 9.6, "mean_absolute_difference_in_changes_between_members_as_percent_of_their_mean_size": 9.1}, "RPBE against r²SCAN": {"on_each_member's_sign": {"agree": 2, "disagree": 0}, "on_each_pair's_order": {"agree": 1, "disagree": 0}, "mean_difference": 0.14, "mean_absolute_difference_as_percent_of_the_mean_size": 7.9, "mean_absolute_difference_in_changes_between_members_as_percent_of_their_mean_size": 3.0}}}, {"quantity": "change in the ideal work of separation, in eV for each guest, when the boundary is parted into two free faces, with the guest in its lowest form on or just under either face", "methods_and_checks": ["r²SCAN relaxations, from a learned potential's search, with the other methods as single points on those structures, scaled to their own lattices. They're at 0 K, with one guest in a small periodic cell. In our tests on 14 cases in metals, twice the area moved the lowest segregation energy by 0.04 eV on average (6% of the mean size, and at most 0.20 eV), and the change in the work of separation by 0.05 eV on average (5% of the mean size, and at most 0.39 eV). Harder searches on other potentials found a form over 0.05 eV lower, in the bulk or at the boundary, in none of 40 random cases, and on the faces in 1 of 40. This sort passed its lab check, of the sign of a guest's effect on cohesion in metals. Most of those measurements are loose, and the size of the change is unchecked."], "members": [{"member": "Mo", "r²SCAN": -0.01, "PBEsol": -0.15, "RPBE": -0.05}, {"member": "W", "r²SCAN": -0.36, "PBEsol": -0.35, "RPBE": -0.32}], "agreement": {"margin": 0.05, "all methods": {"on_each_member's_sign": {"agree": 1, "disagree": 0, "too_close_to_tell": 1}, "on_each_pair's_order": {"agree": 1, "disagree": 0}}, "PBEsol against r²SCAN": {"on_each_member's_sign": {"agree": 1, "disagree": 0, "too_close_to_tell": 1}, "on_each_pair's_order": {"agree": 1, "disagree": 0}, "mean_difference": -0.065, "mean_absolute_difference_as_percent_of_the_mean_size": 40.5, "mean_absolute_difference_in_changes_between_members_as_percent_of_their_mean_size": 42.9}, "RPBE against r²SCAN": {"on_each_member's_sign": {"agree": 1, "disagree": 0, "too_close_to_tell": 1}, "on_each_pair's_order": {"agree": 1, "disagree": 0}, "mean_difference": 0.0, "mean_absolute_difference_as_percent_of_the_mean_size": 21.6, "mean_absolute_difference_in_changes_between_members_as_percent_of_their_mean_size": 22.9}}}]}